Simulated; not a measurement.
{"material": "P6₃/mmc Cr₂AlC(0001) on Ibam Ba₂ZnSb₂(010)", "family": "metals on semiconductors and insulators", "design": {"substrate": "Ba2ZnSb2", "film": "Cr2AlC", "fit": 1}, "method": "One abrupt interface between two stoichiometric slabs in vacuum, at 0 K, with the film strained to the substrate. Indices are on the axes of each space group's standard setting. Each crystal was relaxed beforehand in r²SCAN+rVV10 in VASP. The learned potential PET-MAD ranked its faces and endings, and with D3 chose the arrangement, and but for magnetic metals and some other magnets set the film's thinning and inner displacements and each slab's far face, which DFT holds as they are. r²SCAN+rVV10 in our DFT code (PAW, 480 eV, dipole correction) relaxed up to 6 Å on each side of the interface, and the same atoms of each slab alone, for up to three pairs of endings. The values are those of the pair with the highest work of separation less the cost of its two cuts, which is the potential's less what the bare slabs gain in DFT. Band edges are those of the unstrained bulk crystals in HSE06, plus any spin–orbit shift from r²SCAN in VASP, lined up by the atoms' potentials in each slab's middle, and followed to the interface along any field there.", "check_against_measurements": {"summary": "The barriers were compared with published measurements on 249 pairs, whatever face was measured and with a pair's two barriers related by its measured gap, and were 0.45 eV off for electrons and 0.53 for holes (root mean square), with the largest misses on wide gaps. Their differences between two substrates under one metal beat predicting none, though for electrons only narrowly without the gaps of over 5 eV, but those between two metals on one substrate didn't: they were 0.44 eV off against 0.38, though 70% of those measured at 0.2 eV or more had the right sign. The works were compared with those of 62 pairs, mostly from liquid drops on ceramics or glass and then raised by 28% (the median by which the solid metals' calculated surface energies exceed their liquids' measured surface tensions), and were 0.76 J/m² too high on average, most of all on nitrides, SiC and diamond, and their differences were worse than predicting none (1.04 against 0.54 J/m²). The dipole is unchecked. Where two metals' barriers were calculated to differ by 0.65 eV or more, the measured difference was typically a third of that, so a ranking of metals is the calculation's, and may not hold in real contacts. The 25 electron barriers that were calculated at 0.6 eV or less, with 1.5 eV or more for holes, were 0.5 eV too low on average. About a fifth of the library was added after this comparison: most of its magnets, ordered alloys and semimetals, every crystal of over 24 atoms, and those with Pr, Nd or a noble gas. Eleven electron barriers with those metals, seven of them Cr's, were then 0.77 eV off, or 0.43 without Cr on BN, which was 2.2 eV too low. Three more were stopped unfinished.", "properties": {"electron barrier": {"bar": "missed, with an error in a change of substrate of 0.63 eV, against a bar of 0.40 and 1.31 for predicting no change", "least_change_taken_as_resolved": "0.65 eV"}, "hole barrier": {"bar": "missed, with an error in a change of substrate of 0.80 eV, against a bar of 0.40 and 1.71 for predicting no change", "least_change_taken_as_resolved": "0.8 eV"}}, "failed": {"a barrier's change between two metals on one substrate": "an error of 0.44 eV, against a bar of 0.40 and 0.38 for predicting no change", "work of separation": "an error in a change of 1.04 J/m², against a bar of 0.45 and 0.54 for predicting no change"}}, "known_limit": "Against measurements of liquid metals on crystals with a gap, this method's works of separation did worse than predicting no change. They are those of ideal, clean faces, and can be many times the measured ones, above all on diamond, SiC and nitrides. Our DFT code often warns that a k-mesh, which is shifted off Γ, lacks the crystal's symmetry. For 107 bulk crystals with that warning, the HSE06 gaps were within 0.1 eV of VASP's. Its effect on the slabs is untested.", "warnings": ["Cr₂AlC is taken to have no magnetic order, and so has no spin here, whether or not r²SCAN would give it a moment.", "Nothing tests how far the two crystals would react in time, or whether this interface could be grown. Other faces, endings or oxygen contents can give very different values."], "caution": "Some of these results are doubtful; see the notes after them.", "substrate": {"formula": "Ba2ZnSb2", "space_group": "Ibam", "lattice_lengths_A": [7.205, 14.174, 6.968], "face": "(010)", "cells_in_the_ending": 1, "outer_planes_before_relaxing": "Ba₂, Sb₂ at 0.4 Å, Zn₂ at 1.9 Å", "on_the_relaxed_bare_face": "each element's outermost atom lies at a depth of 0.0 Å for Ba, 0.3 Å for Sb and 1.9 Å for Zn", "hse06_gap_eV": 0.62, "r2scan_rvv10_gap_without_spin_orbit_coupling_eV": 0.56, "spin_orbit_coupling_included": true, "bare_ionisation_energy_eV": 2.98, "bare_electron_affinity_eV": 2.36}, "film": {"formula": "Cr2AlC", "space_group": "P6_3/mmc", "lattice_lengths_A": [2.824, 2.824, 12.603], "face": "(0001)", "cells_in_the_ending": 1, "outer_planes_before_relaxing": "Cr, C at 1.1 Å, Cr at 2.1 Å", "on_the_relaxed_bare_face": "each element's outermost atom lies at a depth of 0.0 Å for Cr, 1.0 Å for C and 4.2 Å for Al", "note": "The lattice lengths are the unstrained crystal's, and the bare levels the strained film's.", "bare_work_function_eV": 4.77}, "fit": "15 cells of Cr₂AlC(0001) on 2 of Ba₂ZnSb₂(010), with [2-750] along [101], in 100.4 Å² and 200 atoms; the film is strained by −1.3% and −1.8% in the plane and +0.7% along its normal", "values": {"electron_barrier_eV": 0.08, "hole_barrier_eV": 0.53, "work_of_separation_J_per_m2": 1.8, "shortest_distance_across_A": 2.64, "interface_dipole_eV": 2.32}, "standard_errors": {"electron_barrier_eV": 0.2, "hole_barrier_eV": 0.2, "interface_dipole_eV": 0.2}, "definitions": {"electron_barrier_eV": "The substrate's conduction edge less the Fermi level.", "hole_barrier_eV": "The Fermi level less the substrate's valence edge.", "work_of_separation_J_per_m2": "The energy to part the interface into two relaxed slabs, with the film still strained.", "shortest_distance_across_A": "The shortest distance between an atom of the substrate and one of the film.", "interface_dipole_eV": "How far joining raises the film's levels against the substrate's, from where a common vacuum level puts them.", "standard_errors": "Rough allowances for tied endings, a field in a slab, charge in r²SCAN's bands or a semimetal's gap on the k-mesh. They aren't statistical, and leave out the method's own error."}, "search": ["the learned potential PET-MAD, with D3's dispersion, relaxed 32 placings of 2 pairs of endings, and has a work of separation of 1.64 J/m² for this one", "Ba₂ZnSb₂ ends, before relaxing and in one cell of its face, in Ba₂, Sb₂ at 0.4 Å, Zn₂ at 1.9 Å", "Cr₂AlC ends, before relaxing and in one cell of its face, in Cr, C at 1.1 Å, Cr at 2.1 Å"], "other_endings": ["in the same DFT with Cr₂AlC ending in Al, Cr at 2.1 Å, which ranks 0.96 J/m² behind: electron barrier 0.23 eV, hole barrier 0.38 eV, dipole +1.87 eV and work of separation 0.79 J/m², with a bare work function of 4.47 eV for Cr₂AlC and Al–Sb nearest across (its joined cell's furthest atom, of Ba, moved 0.34 Å)"], "bonding": "shortest distance across 2.64 Å (Cr–Ba, the film's atom first); contacts within 1.17 times their covalent radii and 0.7 Å of both atoms' shortest: Cr–Ba 6.0 per nm² at 2.64–3.36 Å, Cr–Sb 11.0 per nm² at 2.66–3.06 Å", "structure": {"cell_A": [[6.968, 7.205, 0.0], [-6.968, 7.205, 0.0], [0.0, 0.0, 51.2]], "symbols": "Ba Ba Sb Sb Zn Zn Sb Sb Ba Ba Ba Ba Sb Sb Zn Zn Sb Sb Ba Ba Ba Ba Sb Sb Zn Zn Sb Sb Ba Ba Ba Ba Sb Sb Zn Zn Sb Sb Ba Ba Ba Ba Sb Sb Zn Zn Sb Sb Ba Ba Ba Ba Sb Sb Zn Zn Sb Sb Ba Ba Ba Ba Sb Sb Zn Zn Sb Sb Ba Ba Ba Ba Sb Sb Zn Zn Sb Sb Ba Ba Al Cr C Cr Al Cr C Cr Al Cr C Cr Al Cr C Cr Al Cr C Cr Al Cr C Cr Al Cr C Cr Al Cr C Cr Al Cr C Cr Al Cr C Cr Al Cr C Cr Al Cr C Cr Al Cr C Cr Al Cr C Cr Al Cr C Cr Al Cr C Cr Al Cr C Cr Al Cr C Cr Al Cr C Cr Al Cr C Cr Al Cr C Cr Al Cr C Cr Al Cr C Cr Al Cr C Cr Al Cr C Cr Al Cr C Cr Al Cr C Cr Al Cr C Cr Al Cr C Cr Al Cr C Cr", "substrate_atoms": 80, "positions_from_the_learned_potential_A": [[0.0, 5.69, 6.51], [-3.48, 8.74, 6.51], [3.49, 5.1, 6.85], [0.0, 2.13, 6.85], [1.75, 3.61, 8.42], [-1.74, 10.82, 8.42], [-3.48, 9.33, 9.94], [0.01, 5.09, 9.94], [0.01, 8.66, 10.35], [3.49, 5.76, 10.35], [-3.48, 9.34, 13.52], [0.0, 5.07, 13.52], [0.0, 1.48, 13.89], [3.48, 5.73, 13.89], [-1.74, 7.2, 15.46], [-5.23, 7.2, 15.46], [0.0, 5.73, 17.03], [-3.48, 8.68, 17.03], [3.48, 5.07, 17.4], [-0.0, 9.34, 17.4], [0.0, 5.74, 20.61], [-3.48, 8.67, 20.61], [3.48, 5.08, 20.98], [0.0, 2.12, 20.98], [1.74, 3.6, 22.55], [-1.74, 10.81, 22.55], [-3.48, 9.33, 24.11], [-0.0, 5.08, 24.11], [-0.0, 8.67, 24.49], [3.48, 5.74, 24.49], [-3.47, 9.31, 27.62], [0.01, 5.1, 27.63], [0.0, 1.48, 28.07], [3.49, 5.74, 28.03], [-1.72, 7.14, 29.69], [-5.21, 7.22, 29.7], [-0.0, 13.26, 31.58], [-3.44, 8.4, 31.56], [3.62, 4.81, 31.26], [-0.12, 9.59, 31.2], [0.0, 12.89, 6.51], [3.49, 8.74, 6.51], [-3.48, 5.1, 6.85], [0.0, 9.34, 6.85], [1.75, 10.82, 8.42], [-1.74, 3.61, 8.42], [3.49, 9.33, 9.94], [0.01, 12.29, 9.94], [0.01, 1.45, 10.35], [-3.48, 5.76, 10.35], [3.48, 9.34, 13.52], [0.0, 12.27, 13.52], [0.0, 8.68, 13.89], [-3.48, 5.73, 13.89], [5.23, 7.2, 15.46], [1.74, 7.2, 15.46], [-0.0, 12.93, 17.03], [3.48, 8.68, 17.03], [-3.48, 5.07, 17.4], [-0.0, 2.14, 17.4], [0.0, 12.95, 20.61], [3.48, 8.67, 20.61], [-3.48, 5.08, 20.98], [-0.0, 9.33, 20.98], [1.74, 10.81, 22.55], [-1.74, 3.6, 22.55], [3.48, 9.33, 24.11], [-0.0, 12.29, 24.11], [-0.0, 1.46, 24.49], [-3.48, 5.74, 24.49], [3.46, 9.3, 27.63], [-0.02, 12.32, 27.6], [-0.0, 8.65, 27.99], [-3.51, 5.73, 28.06], [5.18, 7.28, 29.71], [1.72, 7.18, 29.7], [0.04, 5.89, 31.63], [3.35, 8.49, 31.65], [-3.59, 4.79, 31.31], [0.07, 2.4, 31.32], [3.02, 3.98, 44.69], [1.63, 4.77, 42.51], [3.02, 5.57, 41.44], [3.02, 3.97, 40.34], [1.62, 4.78, 38.24], [3.01, 3.98, 36.15], [3.01, 5.57, 35.03], [1.58, 4.79, 33.96], [-2.55, 8.78, 44.69], [-3.95, 9.58, 42.51], [-2.55, 10.38, 41.44], [-2.55, 8.77, 40.34], [-3.95, 9.57, 38.24], [-2.56, 8.76, 36.14], [-2.57, 10.37, 35.08], [-3.96, 9.6, 33.95], [-1.16, 6.38, 44.69], [-2.55, 7.17, 42.51], [-1.16, 7.97, 41.44], [-1.16, 6.37, 40.34], [-2.56, 7.17, 38.24], [-1.17, 6.39, 36.13], [-1.17, 7.98, 35.01], [-2.58, 7.2, 33.93], [0.23, 3.98, 44.69], [-1.16, 4.77, 42.51], [0.23, 5.57, 41.44], [0.24, 3.97, 40.34], [-1.16, 4.78, 38.24], [0.23, 3.99, 36.16], [0.23, 5.59, 35.07], [-1.14, 4.78, 33.96], [-5.34, 8.78, 44.69], [0.24, 2.37, 42.51], [1.63, 3.17, 41.44], [-5.34, 8.77, 40.34], [0.23, 2.37, 38.23], [-5.34, 8.76, 36.13], [1.62, 3.19, 35.06], [0.22, 2.4, 34.06], [-3.95, 6.38, 44.69], [-5.34, 7.17, 42.51], [-3.95, 7.97, 41.44], [-3.95, 6.37, 40.34], [-5.35, 7.17, 38.23], [-3.95, 6.39, 36.12], [-3.96, 7.98, 35.01], [-5.35, 7.17, 33.89], [-2.55, 3.98, 44.69], [-3.95, 4.77, 42.51], [-2.55, 5.57, 41.44], [-2.55, 3.97, 40.34], [-3.95, 4.77, 38.23], [-2.54, 3.98, 36.15], [-2.54, 5.59, 35.04], [-3.93, 4.77, 34.05], [-1.16, 1.57, 44.69], [4.42, 9.58, 42.51], [-1.16, 3.17, 41.44], [-1.16, 1.57, 40.34], [4.41, 9.57, 38.24], [-1.16, 1.56, 36.13], [-1.16, 3.19, 35.07], [4.42, 9.59, 33.96], [0.23, 13.58, 44.69], [5.81, 7.17, 42.51], [0.23, 0.77, 41.44], [0.24, 13.57, 40.34], [5.81, 7.17, 38.23], [0.24, 13.58, 36.11], [0.24, 0.75, 35.01], [5.82, 7.15, 33.93], [1.63, 11.18, 44.69], [0.24, 11.98, 42.51], [-5.34, 5.57, 41.44], [1.63, 11.17, 40.34], [0.23, 11.98, 38.24], [1.62, 11.17, 36.13], [-5.35, 5.58, 35.01], [0.23, 11.96, 33.94], [3.02, 8.78, 44.69], [1.63, 9.58, 42.51], [3.02, 10.38, 41.44], [3.02, 8.77, 40.34], [1.62, 9.57, 38.23], [3.02, 8.76, 36.14], [3.03, 10.36, 35.06], [1.7, 9.58, 33.94], [4.42, 6.38, 44.69], [3.02, 7.17, 42.51], [4.42, 7.97, 41.44], [4.42, 6.37, 40.34], [3.02, 7.17, 38.24], [4.42, 6.38, 36.14], [4.43, 7.98, 35.03], [3.06, 7.18, 33.96], [-1.16, 11.18, 44.69], [4.42, 4.77, 42.51], [-1.16, 12.78, 41.44], [-1.16, 11.17, 40.34], [4.41, 4.77, 38.24], [-1.14, 11.18, 36.15], [-1.15, 12.78, 35.04], [4.43, 4.75, 34.03], [0.23, 8.78, 44.69], [-1.16, 9.58, 42.51], [0.23, 10.38, 41.44], [0.24, 8.77, 40.34], [-1.16, 9.57, 38.23], [0.25, 8.77, 36.11], [0.24, 10.36, 35.01], [-1.2, 9.61, 34.0], [1.63, 6.38, 44.69], [0.24, 7.17, 42.51], [1.63, 7.97, 41.44], [1.63, 6.37, 40.34], [0.23, 7.18, 38.23], [1.64, 6.39, 36.13], [1.64, 7.97, 34.99], [0.22, 7.16, 33.96]], "relaxed_positions_A": [[0.0, 5.69, 6.51], [-3.48, 8.74, 6.51], [3.49, 5.1, 6.85], [0.0, 2.13, 6.85], [1.75, 3.61, 8.42], [-1.74, 10.82, 8.42], [-3.48, 9.33, 9.94], [0.01, 5.09, 9.94], [0.01, 8.66, 10.35], [3.49, 5.76, 10.35], [-3.48, 9.34, 13.52], [0.0, 5.07, 13.52], [0.0, 1.48, 13.89], [3.48, 5.73, 13.89], [-1.74, 7.2, 15.46], [-5.23, 7.2, 15.46], [0.0, 5.73, 17.03], [-3.48, 8.68, 17.03], [3.48, 5.07, 17.4], [0.0, 9.34, 17.4], [0.0, 5.74, 20.61], [-3.48, 8.67, 20.61], [3.48, 5.08, 20.98], [0.0, 2.12, 20.98], [1.74, 3.6, 22.55], [-1.74, 10.81, 22.55], [-3.48, 9.33, 24.11], [0.0, 5.08, 24.11], [0.0, 8.67, 24.49], [3.48, 5.74, 24.49], [-3.45, 9.26, 27.69], [0.02, 5.11, 27.68], [0.02, 1.49, 28.12], [3.5, 5.72, 28.0], [-1.68, 7.14, 29.71], [-5.19, 7.23, 29.78], [-0.01, 13.25, 31.58], [-3.36, 8.42, 31.57], [3.59, 4.84, 31.27], [-0.05, 9.56, 31.19], [0.0, 12.89, 6.51], [3.49, 8.74, 6.51], [-3.48, 5.1, 6.85], [0.0, 9.34, 6.85], [1.75, 10.82, 8.42], [-1.74, 3.61, 8.42], [3.49, 9.33, 9.94], [0.01, 12.29, 9.94], [0.01, 1.45, 10.35], [-3.48, 5.76, 10.35], [3.48, 9.34, 13.52], [0.0, 12.27, 13.52], [0.0, 8.68, 13.89], [-3.48, 5.73, 13.89], [5.23, 7.2, 15.46], [1.74, 7.2, 15.46], [0.0, 12.93, 17.03], [3.48, 8.68, 17.03], [-3.48, 5.07, 17.4], [0.0, 2.14, 17.4], [0.0, 12.95, 20.61], [3.48, 8.67, 20.61], [-3.48, 5.08, 20.98], [0.0, 9.33, 20.98], [1.74, 10.81, 22.55], [-1.74, 3.6, 22.55], [3.48, 9.33, 24.11], [0.0, 12.29, 24.11], [0.0, 1.46, 24.49], [-3.48, 5.74, 24.49], [3.48, 9.27, 27.69], [-0.0, 12.35, 27.67], [0.02, 8.65, 27.94], [-3.5, 5.7, 28.1], [5.18, 7.26, 29.76], [1.73, 7.17, 29.69], [0.08, 5.84, 31.65], [3.33, 8.52, 31.64], [-3.58, 4.83, 31.36], [0.06, 2.34, 31.37], [3.01, 3.98, 44.64], [1.62, 4.78, 42.46], [3.01, 5.58, 41.39], [3.01, 3.97, 40.29], [1.62, 4.78, 38.2], [3.0, 4.0, 36.1], [3.0, 5.58, 34.98], [1.57, 4.8, 33.95], [-2.56, 8.78, 44.64], [-3.95, 9.58, 42.46], [-2.56, 10.38, 41.39], [-2.56, 8.78, 40.29], [-3.96, 9.58, 38.2], [-2.57, 8.77, 36.11], [-2.59, 10.38, 35.06], [-3.96, 9.58, 33.96], [-1.17, 6.38, 44.64], [-2.56, 7.18, 42.46], [-1.17, 7.98, 41.39], [-1.17, 6.38, 40.29], [-2.57, 7.17, 38.21], [-1.18, 6.39, 36.11], [-1.17, 7.98, 34.99], [-2.59, 7.21, 33.95], [0.23, 3.98, 44.64], [-1.17, 4.78, 42.46], [0.23, 5.58, 41.39], [0.23, 3.97, 40.29], [-1.17, 4.78, 38.2], [0.22, 3.97, 36.12], [0.22, 5.59, 35.06], [-1.15, 4.8, 33.96], [-5.35, 8.78, 44.64], [0.23, 2.38, 42.46], [1.62, 3.18, 41.39], [-5.35, 8.78, 40.29], [0.23, 2.37, 38.2], [-5.35, 8.79, 36.1], [1.63, 3.19, 35.01], [0.22, 2.39, 34.01], [-3.95, 6.38, 44.64], [-5.35, 7.18, 42.46], [-3.95, 7.98, 41.39], [-3.95, 6.38, 40.29], [-5.35, 7.18, 38.2], [-3.96, 6.38, 36.1], [-3.97, 7.98, 35.0], [-5.37, 7.17, 33.93], [-2.56, 3.98, 44.64], [-3.95, 4.78, 42.46], [-2.56, 5.58, 41.39], [-2.56, 3.97, 40.29], [-3.96, 4.77, 38.2], [-2.55, 3.99, 36.11], [-2.55, 5.6, 35.0], [-3.95, 4.77, 34.01], [-1.17, 1.58, 44.64], [4.41, 9.58, 42.46], [-1.17, 3.18, 41.39], [-1.17, 1.57, 40.29], [4.41, 9.58, 38.2], [-1.17, 1.58, 36.1], [-1.18, 3.19, 35.01], [4.41, 9.57, 33.96], [0.23, 13.59, 44.64], [5.8, 7.18, 42.46], [0.23, 0.78, 41.39], [0.23, 13.58, 40.29], [5.8, 7.17, 38.2], [0.24, 13.59, 36.11], [0.23, 0.76, 35.01], [5.83, 7.15, 33.95], [1.62, 11.19, 44.64], [0.23, 11.98, 42.46], [-5.35, 5.58, 41.39], [1.62, 11.18, 40.29], [0.23, 11.97, 38.2], [1.61, 11.17, 36.09], [-5.36, 5.58, 35.0], [0.22, 11.99, 33.94], [3.01, 8.78, 44.64], [1.62, 9.58, 42.46], [3.01, 10.38, 41.39], [3.01, 8.78, 40.29], [1.62, 9.57, 38.19], [3.02, 8.77, 36.12], [3.03, 10.36, 35.04], [1.69, 9.57, 33.95], [4.41, 6.38, 44.64], [3.01, 7.18, 42.46], [4.41, 7.98, 41.39], [4.41, 6.38, 40.29], [3.02, 7.17, 38.21], [4.41, 6.38, 36.11], [4.42, 7.97, 35.0], [3.04, 7.2, 33.96], [-1.17, 11.19, 44.64], [4.41, 4.78, 42.46], [-1.17, 12.78, 41.39], [-1.17, 11.18, 40.29], [4.41, 4.77, 38.2], [-1.15, 11.17, 36.12], [-1.14, 12.78, 35.04], [4.44, 4.77, 34.02], [0.23, 8.78, 44.64], [-1.17, 9.58, 42.46], [0.23, 10.38, 41.39], [0.23, 8.78, 40.29], [-1.16, 9.57, 38.2], [0.23, 8.79, 36.08], [0.24, 10.36, 34.95], [-1.23, 9.6, 33.99], [1.62, 6.38, 44.64], [0.23, 7.18, 42.46], [1.62, 7.98, 41.39], [1.62, 6.38, 40.29], [0.23, 7.18, 38.19], [1.63, 6.39, 36.1], [1.62, 7.97, 34.98], [0.22, 7.15, 33.96]], "largest_force_eV_per_A": 0.075}, "notes_on_the_results": {"warnings": ["The Fermi level has reached r²SCAN's own conduction band, whose carriers hold it back, so the barriers are less sure. The edges are read just behind the relaxed atoms."]}, "run_times": ["structure search with the learned potential PET-MAD and D3 (200 atoms): 251 s on 16 vCPUs (AMD EPYC).", "r²SCAN+rVV10 potentials and edges of a bulk crystal in our DFT code (10 atoms): 10 s on 16 vCPUs (AMD EPYC).", "HSE06 band edges of a bulk crystal in our DFT code (10 atoms): 20 s on 16 vCPUs (AMD EPYC).", "r²SCAN+rVV10 relaxation of a slab in our DFT code, 5 runs (80 to 200 atoms): 131 to 1,451 s each on 16 vCPUs (Intel Xeon).", "r²SCAN+rVV10 single point of a slab in our DFT code, 2 runs (200 atoms): 303 to 500 s each on 60 vCPUs (AMD EPYC, Intel Xeon).", "r²SCAN+rVV10 single point of a slab in our DFT code, 3 runs (80 to 120 atoms): 177 to 281 s each on 16 vCPUs (Intel Xeon)."]}